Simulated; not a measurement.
{"property": "local vibrational modes of a defect", "host": "β-Si₃N₄", "formula": "Si3N4", "defect": "a vacancy of Si paired with an interstitial O", "symbol": "v_Si–O_i", "charge": "+3", "space_group_of_the_host": "P6_3/m", "series": ["Local modes of an interstitial O paired with another defect, in β-Si₃N₄", "Local modes of v_Si–O_i in β-Si₃N₄, by charge", "Local modes of v_Si–O_i(+3) across hosts"], "method": "Every value is calculated by DFT, and not measured, in the plane-wave PAW program VASP 6.6.1, and is in the meta-GGA r²SCAN unless it's under another method's name. The cell has 84 sites, on the lattice of r²SCAN in our DFT code, with one mean-value k-point, a cutoff of 500 eV and the PAW files N_GW_new, O_GW_new and Si. Its charge has a uniform background, and its forces no correction for that. Each run began with a rough one in PBEsol, from neutral atoms, whose mismatch in charge can set off a BRMIX warning there. The form and spin that it starts from were the lowest at this charge in HSE06, in a search of many sites, shapes and spins in our DFT code, on an earlier build, in which this charge is stable for some Fermi levels. That leaves out states whose carrier spreads into the host's bands. Such a search misses a lower form in about 4% of cases. r²SCAN relaxed that start, and moved the light atom (O#1) by ±0.02 Å along three axes. The other force constants began as the perfect supercell's in r²SCAN, with guessed springs for new bonds. Those that a local mode needs were then calculated, by further moves along it, until at least 95% of it lay along calculated moves. That analysis is by our own code. To compare methods, the screened hybrid HSE06 and the GGAs PBEsol and RPBE were each set to relax the defect in that cell, and to move it there along the highest of those modes, up to three (only the highest of a degenerate set), allowing for a small change in their shape. All keep that one lattice. Each method's own would change its values. There is no dispersion term, spin–orbit coupling, temperature or zero-point expansion of the lattice.", "lab_check": "For modes of heavier atoms, r²SCAN passed a check against 45 measured lines in semiconductors, with none in an oxide. It found no mode for one. Its harmonic values of the rest were 2.0% off on average and 9% at worst, and its changes between defects in one host were 8% off, with the right sign in 269 of the 270 that were over 3%. HSE06 was about 2% off, and PBEsol and RPBE 3 to 4% too low. Over both H and heavier atoms, 45 isotope shifts were 4.6% off. Most of the measured lines were read in abstracts, reviews and tables, and no mode in a gap of the host's bands was among them.", "known_error": "In 95 defects in oxides, nitrides and other crystals with wide gaps, a cell of about twice this size changed local modes by 0.5% on average and 2.6% at most, but for one that relaxed otherwise. A 2×2×2 k-mesh changed those of about 120 defects by 0.2% on average and 3% at most. Harder PAW files at 950 eV changed 115 defects' modes by 0.5% on average and 7% at most. Moving every atom changed three defects' by at most 0.2%. A mode near a band's edge can count as local in one cell and not in another, and one can be missed if it's weakly localised, above all in a gap, or if it lies mostly on a displaced neighbour. Under 1,000 cm⁻¹ HSE06's values, which come from its forces, are now and then rough. ", "definitions": "A local mode here lies outside the perfect crystal's phonon bands (over 1% above their top, or in a gap and 2.5% clear of them), and has at least 30% of its kinetic energy on the light atoms and their neighbours. The defect's other atoms may have modes of their own, which are given apart, and only where they were calculated and lie over 2% above the bands. The point group is that of the atoms within about 3 Å of the defect, to 0.05 Å. Modes that it makes degenerate are given as one, at their mean, since the cell's shape and its k-points can split them, and can lower the point group too. Wavenumbers are harmonic unless they're called anharmonic, and are for each element's commonest isotope. Whether a mode shows in infrared absorption or Raman scattering isn't calculated. A light atom's force constants and own wavenumbers are with every other atom held, along its three principal axes, and aren't lines of a spectrum. Its quartiles are those of the wavenumbers among which its kinetic energy along that axis is shared once all atoms move. Inside the host's bands these are rough, since they rest mostly on the perfect crystal's force constants, and are no sharp lines. A small v is a vacancy.", "notes": ["In the search this charge was not stable in r²SCAN, so it may not occur in equilibrium."], "structure_in_r²SCAN": {"shape": "One N lies 0.78 Å from a 4-fold site of Si, with 2 N at 1.36 to 1.37 Å and 1 O at 1.39 Å. One O lies 0.78 Å from a 4-fold site of Si, with 2 N at 1.39 to 1.43 Å. A 3-fold site of N is empty, 2.42 Å from the N and 1.81 Å from the O. Those two atoms are 1.39 Å apart.", "point_group": "C1", "atoms_Å": {"O#1": "0.000 0.000 0.000", "N#2": "0.686 -0.839 -0.871", "N#3": "-0.324 -0.767 1.162", "Si#4": "2.941 2.523 -0.522", "Si#5": "-1.185 2.979 -0.538", "N#6": "2.037 -0.892 -0.675", "N#7": "-0.015 -0.953 -2.032"}, "largest_force_left_eV/Å": 0.005}, "electrons_in_r²SCAN": {"net_spin_μB": 1, "moments_in_the_atoms'_spheres_μB": {"O#1": 0.05, "N#2": 0.4, "N#6": 0.17, "N#7": 0.08}, "least_gap_within_one_spin_at_the_k_point_eV": 1.59, "energies_of_other_net_spins_above_it_unrelaxed_eV": {"3 μB": 4.06}}, "top_of_the_host's_phonon_bands_in_r²SCAN": "1121 cm⁻¹, from the force constants of a perfect cell of 168 sites. Those lack the long-range field of the longest longitudinal optical waves, which may lie higher, or in a gap. Without that field a gap among the optical bands can also close, and a mode in it then isn't listed.", "local_modes": [{"r²SCAN_wavenumber_cm⁻¹": 1196, "degeneracy": 1, "lies": "7% above the host's phonon bands", "motion": "It's mostly a motion of other atoms, with under a tenth of its kinetic energy on O#1.", "shares_of_its_kinetic_energy": {"N#2": 0.58, "N#7": 0.18, "N#6": 0.12}, "moves_for_a_longest_of_1": {"O#1": "-0.06 0.03 -0.01", "N#2": "0.78 0.01 0.62", "N#3": "-0.03 -0.04 -0.06", "N#6": "-0.44 0.03 -0.14", "N#7": "-0.29 -0.01 -0.47"}, "isotopes_in_r²SCAN": [{"change": "¹⁵N in place of ¹⁴N at N#2", "wavenumber_cm⁻¹": 1174, "shift_cm⁻¹": -22.5}], "by_method_cm⁻¹": {"r²SCAN": 1196, "HSE06": 1260, "PBEsol": 1229, "RPBE": 1196}, "methods'_range_as_%_of_their_mean": 5.3}], "light_atoms_in_r²SCAN": [{"atom": "O#1", "neighbours_Å": {"N#2": 1.39, "N#3": 1.43}, "angle_between_them_°": 107, "principal_axes": [{"axis": "-0.17 -0.37 0.92", "force_constant_eV/Å²": 29.3, "own_wavenumber_cm⁻¹": 705, "quartiles_cm⁻¹": [450, 660, 930]}, {"axis": "-0.44 0.86 0.26", "force_constant_eV/Å²": 24.3, "own_wavenumber_cm⁻¹": 643, "quartiles_cm⁻¹": [390, 640, 850]}, {"axis": "0.88 0.36 0.31", "force_constant_eV/Å²": 7.18, "own_wavenumber_cm⁻¹": 349, "quartiles_cm⁻¹": [180, 240, 410]}]}], "bonds_by_method_Å": {"mean from O#1 to N#2 and N#3": {"r²SCAN": 1.41, "HSE06": 1.388, "PBEsol": 1.405, "RPBE": 1.42}}, "host_crystal": {"primitive_cell_Å": ["0.0000 0.0000 -2.9061", "3.8027 -6.5865 0.0000", "-7.6055 0.0000 0.0000"], "supercell_matrices": {"84 sites": [[2, 1, 0], [2, -1, -1], [-2, 0, -1]]}}, "run_times": ["r²SCAN relaxation, force constants and local modes, in VASP, in the small cell (84 atoms): 2,107 s on 16 vCPUs (AMD EPYC).", "HSE06 relaxation and displacements, in VASP, in the small cell (84 atoms): 2,095 s on 32 vCPUs (AMD EPYC).", "PBEsol relaxation and displacements, in VASP, in the small cell (84 atoms): 675 s on 16 vCPUs (AMD EPYC).", "RPBE relaxation and displacements, in VASP, in the small cell (84 atoms): 572 s on 16 vCPUs (Intel Xeon).", "r²SCAN single point at another spin, in VASP, in the small cell (84 atoms): 143 s on 16 vCPUs (Intel Xeon)."]}